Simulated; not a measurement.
{"material": "Pm-3m BaZrO₃(100) on P6₃/mmc InGaO₃(11-20)", "family": "junctions of semiconductors and insulators", "design": {"substrate": "InGaO3", "film": "BaZrO3", "fit": 1}, "method": "One abrupt interface between two stoichiometric slabs in vacuum, at 0 K, with the film strained to the substrate. Indices are on the axes of each space group's standard setting. Each crystal was relaxed beforehand in r²SCAN+rVV10 in VASP. The learned potential PET-MAD ranked its faces and endings, and with D3 chose the arrangement, and but for magnetic metals and some other magnets set the film's thinning and inner displacements and each slab's far face, which DFT holds as they are. r²SCAN+rVV10 in our DFT code (PAW, 480 eV, dipole correction) relaxed up to 6 Å on each side of the interface, and the same atoms of each slab alone, for up to three pairs of endings. The values are those of the pair with the highest work of separation less the cost of its two cuts, which is the potential's less what the bare slabs gain in DFT. Band edges are those of the unstrained bulk crystals in HSE06, plus any spin–orbit shift from r²SCAN in VASP, lined up by the atoms' potentials in each slab's middle, and followed to the interface along any field there.", "check_against_measurements": {"summary": "The valence offsets were compared with published measurements on 103 pairs, whatever face was measured, and the conduction offsets on 40, many of them derived from measured gaps. They were 0.91 and 0.93 eV off (root mean square). Half of the valence offsets were within 0.38 eV, but 19 missed by over 1 eV, and the worst by 3.9 eV. Sorted afterwards, those with a face that is said to be made neutral by a partly filled plane, or with a warning of a field, did no better than predicting no change, and those with a gap of over 6 eV were about 1.2 eV off. The work and the dipole are unchecked. About a fifth of the library was added after this comparison: most of its magnets, ordered alloys and semimetals, every crystal of over 24 atoms, and those with Pr, Nd or a noble gas.", "properties": {"valence offset": {"bar": "missed, with a mean error in a change of 0.92 eV, against a bar of 0.35 and 1.76 for predicting no change", "least_change_taken_as_resolved": "0.95 eV"}, "conduction offset": {"bar": "missed, with a mean error in a change of 0.70 eV, against a bar of 0.35 and 1.42 for predicting no change", "least_change_taken_as_resolved": "0.95 eV"}}}, "warnings": ["Nothing tests how far the two crystals would react in time, or whether this interface could be grown. Other faces, endings or oxygen contents can give very different values."], "substrate": {"formula": "InGaO3", "space_group": "P6_3/mmc", "lattice_lengths_A": [3.322, 3.322, 12.027], "face": "(11-20)", "cells_in_the_ending": 1, "outer_planes_before_relaxing": "In₂Ga₂O₆, In₂Ga₂O₆ at 1.7 Å", "on_the_relaxed_bare_face": "each element's outermost atom lies at a depth of 0.0 Å for O, 0.2 Å for In and 0.3 Å for Ga", "hse06_gap_eV": 3.3, "r2scan_rvv10_gap_without_spin_orbit_coupling_eV": 2.19, "spin_orbit_coupling_included": true, "bare_ionisation_energy_eV": 7.21, "bare_electron_affinity_eV": 3.91}, "film": {"formula": "BaZrO3", "space_group": "Pm-3m", "lattice_lengths_A": [4.195, 4.195, 4.195], "face": "(100)", "cells_in_the_ending": 1, "outer_planes_before_relaxing": "BaO, ZrO₂ at 2.1 Å", "on_the_relaxed_bare_face": "each element's outermost atom lies at a depth of 0.0 Å for O, 0.1 Å for Ba and 2.0 Å for Zr", "note": "The lattice lengths are the unstrained crystal's, and the bare levels the strained film's.", "hse06_gap_eV": 4.68, "r2scan_rvv10_gap_without_spin_orbit_coupling_eV": 3.74, "spin_orbit_coupling_included": true, "bare_ionisation_energy_eV": 4.66, "bare_electron_affinity_eV": -0.01}, "fit": "4 cells of BaZrO₃(100) on 1 of InGaO₃(11-20), with [011] along [1-100], in 69.2 Å² and 210 atoms; the film is strained by +1.4% and −3.0% in the plane and +0.7% along its normal", "values": {"valence_offset_eV": -0.42, "conduction_offset_eV": 0.96, "work_of_separation_J_per_m2": 1.9, "shortest_distance_across_A": 2.08, "interface_dipole_eV": -2.97, "alignment": "straddling (type I), with the lower conduction edge in InGaO₃ and the higher valence edge in InGaO₃"}, "standard_errors": {}, "definitions": {"valence_offset_eV": "The film's valence edge less the substrate's.", "conduction_offset_eV": "The film's conduction edge less the substrate's.", "work_of_separation_J_per_m2": "The energy to part the interface into two relaxed slabs, with the film still strained.", "shortest_distance_across_A": "The shortest distance between an atom of the substrate and one of the film.", "interface_dipole_eV": "How far joining raises the film's levels against the substrate's, from where a common vacuum level puts them."}, "search": ["the learned potential PET-MAD, with D3's dispersion, relaxed 32 placings of 2 pairs of endings, and has a work of separation of 1.91 J/m² for this one", "InGaO₃ ends, before relaxing and in one cell of its face, in In₂Ga₂O₆, In₂Ga₂O₆ at 1.7 Å", "BaZrO₃ ends, before relaxing and in one cell of its face, in BaO, ZrO₂ at 2.1 Å"], "other_endings": ["in the same DFT with BaZrO₃ ending in ZrO₂, BaO at 2.1 Å, which ranks 0.06 J/m² behind: valence offset +0.54 eV, conduction offset +1.92 eV, dipole −0.28 eV and work of separation 1.86 J/m², with a bare ionisation energy of 6.40 eV for BaZrO₃ and Zr–O nearest across (its joined cell's furthest atom, of O, moved 0.54 Å)"], "bonding": "shortest distance across 2.08 Å (O–Ga, the film's atom first); contacts within 1.17 times their covalent radii and 0.7 Å of both atoms' shortest: O–Ga 2.9 per nm² at 2.08 Å, O–In 2.9 per nm² at 2.15 Å, Ba–O 8.7 per nm² at 2.46–2.64 Å", "structure": {"cell_A": [[5.753, 0.0, 0.0], [0.0, 12.027, 0.0], [0.0, 0.0, 51.2]], "symbols": "In In Ga Ga O O O O O O In In Ga Ga O O O O O O In In Ga Ga O O O O O O In In Ga Ga O O O O O O In In Ga Ga O O O O O O In In Ga Ga O O O O O O In In Ga Ga O O O O O O In In Ga Ga O O O O O O In In Ga Ga O O O O O O In In Ga Ga O O O O O O In In Ga Ga O O O O O O Zr O O Ba O Zr O O Ba O Zr O O Ba O Zr O O Ba O Zr O O Ba O Zr O O Ba O Zr O O Ba O Zr O O Ba O Zr O O Ba O Zr O O Ba O Zr O O Ba O Zr O O Ba O Zr O O Ba O Zr O O Ba O Zr O O Ba O Zr O O Ba O Zr O O Ba O Zr O O Ba O Zr O O Ba O Zr O O Ba O", "substrate_atoms": 110, "positions_from_the_learned_potential_A": [[5.73, 11.67, 7.01], [0.03, 5.65, 7.01], [4.19, 2.96, 7.09], [1.57, 8.97, 7.09], [0.24, 3.33, 6.91], [5.51, 9.35, 6.91], [4.14, 1.07, 6.86], [1.91, 10.85, 6.81], [1.61, 7.08, 6.86], [3.85, 4.84, 6.81], [2.87, 0.06, 8.43], [2.88, 6.08, 8.43], [1.09, 2.98, 8.54], [4.67, 9.0, 8.54], [2.98, 2.9, 8.56], [2.77, 8.91, 8.56], [0.97, 1.01, 8.45], [4.65, 10.97, 8.72], [4.79, 7.02, 8.45], [1.11, 4.96, 8.72], [5.74, 0.05, 10.22], [0.01, 6.07, 10.22], [3.88, 3.02, 10.24], [1.87, 9.03, 10.24], [0.05, 2.94, 10.18], [5.7, 8.95, 10.18], [3.82, 1.06, 10.23], [1.88, 10.99, 10.17], [1.93, 7.07, 10.23], [3.88, 4.97, 10.17], [2.88, 0.0, 11.86], [2.88, 6.01, 11.86], [0.96, 3.01, 11.86], [4.79, 9.02, 11.86], [2.88, 3.01, 11.86], [2.88, 9.02, 11.86], [0.96, 1.05, 11.86], [4.79, 10.98, 11.86], [4.79, 7.07, 11.86], [0.96, 4.96, 11.86], [5.75, 0.0, 13.52], [5.75, 6.01, 13.52], [3.84, 3.01, 13.52], [1.92, 9.02, 13.52], [5.75, 3.01, 13.52], [5.75, 9.02, 13.52], [3.84, 1.05, 13.52], [1.92, 10.98, 13.52], [1.92, 7.07, 13.52], [3.84, 4.96, 13.52], [2.88, 0.0, 15.18], [2.88, 6.01, 15.18], [0.96, 3.01, 15.18], [4.79, 9.02, 15.18], [2.88, 3.01, 15.18], [2.88, 9.02, 15.18], [0.96, 1.05, 15.18], [4.79, 10.98, 15.18], [4.79, 7.07, 15.18], [0.96, 4.96, 15.18], [5.75, 0.0, 16.84], [5.75, 6.01, 16.84], [3.84, 3.01, 16.84], [1.92, 9.02, 16.84], [5.75, 3.01, 16.84], [5.75, 9.02, 16.84], [3.84, 1.05, 16.84], [1.92, 10.98, 16.84], [1.92, 7.07, 16.84], [3.84, 4.96, 16.84], [2.88, 0.0, 18.5], [2.88, 6.01, 18.5], [0.96, 3.01, 18.5], [4.79, 9.02, 18.5], [2.88, 3.01, 18.5], [2.88, 9.02, 18.5], [0.96, 1.05, 18.5], [4.79, 10.98, 18.5], [4.79, 7.07, 18.5], [0.96, 4.96, 18.5], [5.75, 0.03, 20.14], [0.0, 6.04, 20.14], [3.83, 3.03, 20.15], [1.93, 9.04, 20.15], [5.75, 2.96, 20.15], [0.01, 8.98, 20.15], [3.84, 1.06, 20.13], [1.91, 10.99, 20.19], [1.92, 7.08, 20.13], [3.84, 4.98, 20.19], [2.9, 0.12, 21.84], [2.85, 6.13, 21.84], [0.93, 2.98, 21.79], [4.82, 9.0, 21.79], [2.83, 2.88, 21.8], [2.92, 8.89, 21.8], [0.92, 1.01, 21.93], [4.71, 10.97, 21.7], [4.84, 7.03, 21.92], [1.04, 4.96, 21.7], [0.02, 11.7, 23.37], [5.73, 5.68, 23.37], [3.78, 2.98, 23.45], [1.97, 8.99, 23.45], [5.7, 3.3, 23.36], [0.05, 9.31, 23.36], [4.02, 1.06, 23.5], [2.06, 10.93, 23.43], [1.74, 7.07, 23.5], [3.69, 4.92, 23.43], [2.87, 8.84, 44.36], [1.44, 7.34, 44.39], [1.44, 10.35, 44.39], [5.75, 8.85, 42.43], [2.88, 8.84, 42.37], [2.87, 8.84, 40.24], [1.44, 7.34, 40.25], [1.44, 10.35, 40.24], [5.75, 8.85, 38.15], [2.87, 8.85, 38.15], [2.87, 8.85, 36.04], [1.44, 7.34, 36.04], [1.44, 10.35, 36.04], [5.75, 8.85, 33.93], [2.87, 8.85, 33.93], [2.87, 8.85, 31.82], [1.44, 7.34, 31.82], [1.44, 10.35, 31.82], [5.74, 8.85, 29.74], [2.89, 8.83, 29.71], [2.81, 8.86, 27.58], [1.38, 7.37, 27.67], [1.38, 10.31, 27.75], [5.62, 8.8, 25.75], [2.68, 8.92, 25.44], [2.87, 2.83, 44.36], [1.44, 1.32, 44.39], [1.44, 4.33, 44.39], [5.75, 2.83, 42.43], [2.88, 2.83, 42.37], [2.87, 2.83, 40.24], [1.44, 1.32, 40.25], [1.44, 4.33, 40.24], [5.75, 2.83, 38.15], [2.87, 2.83, 38.15], [2.87, 2.83, 36.04], [1.44, 1.33, 36.04], [1.44, 4.34, 36.04], [5.75, 2.83, 33.93], [2.87, 2.83, 33.93], [2.87, 2.83, 31.82], [1.44, 1.33, 31.82], [1.44, 4.34, 31.82], [0.01, 2.83, 29.74], [2.86, 2.81, 29.71], [2.94, 2.84, 27.58], [1.5, 1.3, 27.59], [1.47, 4.34, 27.62], [0.12, 2.78, 25.75], [3.07, 2.91, 25.44], [5.75, 11.85, 44.36], [4.32, 10.34, 44.39], [4.31, 1.33, 44.39], [2.87, 11.85, 42.43], [5.75, 11.85, 42.37], [5.75, 11.85, 40.24], [4.31, 10.35, 40.25], [4.31, 1.33, 40.24], [2.87, 11.85, 38.15], [5.75, 11.85, 38.15], [5.75, 11.85, 36.04], [4.31, 10.35, 36.04], [4.31, 1.33, 36.04], [2.87, 11.85, 33.93], [5.75, 11.85, 33.93], [5.75, 11.85, 31.82], [4.31, 10.35, 31.82], [4.31, 1.33, 31.82], [2.88, 11.86, 29.72], [5.75, 11.86, 29.73], [0.01, 11.84, 27.61], [4.28, 10.35, 27.62], [4.37, 1.35, 27.67], [2.92, 11.9, 25.58], [0.03, 11.8, 25.53], [5.75, 5.84, 44.36], [4.32, 4.33, 44.39], [4.31, 7.34, 44.39], [2.87, 5.84, 42.43], [5.75, 5.84, 42.37], [5.75, 5.84, 40.24], [4.31, 4.33, 40.25], [4.31, 7.34, 40.24], [2.87, 5.84, 38.15], [5.75, 5.84, 38.15], [5.75, 5.84, 36.04], [4.31, 4.34, 36.04], [4.31, 7.34, 36.04], [2.87, 5.84, 33.93], [5.75, 5.84, 33.93], [5.75, 5.84, 31.82], [4.31, 4.34, 31.82], [4.31, 7.34, 31.82], [2.87, 5.85, 29.72], [0.0, 5.85, 29.73], [5.74, 5.83, 27.61], [4.37, 4.3, 27.74], [4.25, 7.31, 27.59], [2.83, 5.89, 25.58], [5.72, 5.78, 25.53]], "relaxed_positions_A": [[5.73, 11.67, 7.01], [0.03, 5.65, 7.01], [4.19, 2.96, 7.09], [1.57, 8.97, 7.09], [0.24, 3.33, 6.91], [5.51, 9.35, 6.91], [4.14, 1.07, 6.86], [1.91, 10.85, 6.81], [1.61, 7.08, 6.86], [3.85, 4.84, 6.81], [2.87, 0.06, 8.43], [2.88, 6.08, 8.43], [1.09, 2.98, 8.54], [4.67, 9.0, 8.54], [2.98, 2.9, 8.56], [2.77, 8.91, 8.56], [0.97, 1.01, 8.45], [4.65, 10.97, 8.72], [4.79, 7.02, 8.45], [1.11, 4.96, 8.72], [5.74, 0.05, 10.22], [0.01, 6.07, 10.22], [3.88, 3.02, 10.24], [1.87, 9.03, 10.24], [0.05, 2.94, 10.18], [5.7, 8.95, 10.18], [3.82, 1.06, 10.23], [1.88, 10.99, 10.17], [1.93, 7.07, 10.23], [3.88, 4.97, 10.17], [2.88, 0.0, 11.86], [2.88, 6.01, 11.86], [0.96, 3.01, 11.86], [4.79, 9.02, 11.86], [2.88, 3.01, 11.86], [2.88, 9.02, 11.86], [0.96, 1.05, 11.86], [4.79, 10.98, 11.86], [4.79, 7.07, 11.86], [0.96, 4.96, 11.86], [5.75, 0.0, 13.52], [5.75, 6.01, 13.52], [3.84, 3.01, 13.52], [1.92, 9.02, 13.52], [5.75, 3.01, 13.52], [5.75, 9.02, 13.52], [3.84, 1.05, 13.52], [1.92, 10.98, 13.52], [1.92, 7.07, 13.52], [3.84, 4.96, 13.52], [2.88, 0.0, 15.18], [2.88, 6.01, 15.18], [0.96, 3.01, 15.18], [4.79, 9.02, 15.18], [2.88, 3.01, 15.18], [2.88, 9.02, 15.18], [0.96, 1.05, 15.18], [4.79, 10.98, 15.18], [4.79, 7.07, 15.18], [0.96, 4.96, 15.18], [5.75, 0.0, 16.84], [5.75, 6.01, 16.84], [3.84, 3.01, 16.84], [1.92, 9.02, 16.84], [5.75, 3.01, 16.84], [5.75, 9.02, 16.84], [3.84, 1.05, 16.84], [1.92, 10.98, 16.84], [1.92, 7.07, 16.84], [3.84, 4.96, 16.84], [2.88, 0.0, 18.5], [2.88, 6.01, 18.5], [0.96, 3.01, 18.5], [4.79, 9.02, 18.5], [2.88, 3.01, 18.5], [2.88, 9.02, 18.5], [0.96, 1.05, 18.5], [4.79, 10.98, 18.5], [4.79, 7.07, 18.5], [0.96, 4.96, 18.5], [5.75, 0.03, 20.15], [0.0, 6.04, 20.15], [3.83, 3.03, 20.16], [1.93, 9.04, 20.16], [5.74, 2.97, 20.15], [0.01, 8.98, 20.15], [3.84, 1.07, 20.12], [1.91, 10.99, 20.2], [1.92, 7.08, 20.12], [3.84, 4.97, 20.2], [2.9, 0.13, 21.84], [2.85, 6.15, 21.84], [0.93, 2.99, 21.8], [4.82, 9.0, 21.8], [2.83, 2.86, 21.81], [2.92, 8.88, 21.81], [0.91, 1.02, 21.92], [4.71, 10.97, 21.69], [4.84, 7.03, 21.92], [1.05, 4.96, 21.69], [0.03, 11.69, 23.38], [5.73, 5.68, 23.38], [3.77, 2.98, 23.47], [1.98, 9.0, 23.47], [5.71, 3.3, 23.36], [0.05, 9.31, 23.36], [4.03, 1.06, 23.5], [2.06, 10.94, 23.42], [1.73, 7.07, 23.5], [3.69, 4.92, 23.42], [2.88, 8.84, 44.37], [1.44, 7.33, 44.4], [1.44, 10.34, 44.4], [5.75, 8.84, 42.44], [2.88, 8.84, 42.38], [2.87, 8.84, 40.25], [1.44, 7.33, 40.26], [1.44, 10.34, 40.25], [5.75, 8.84, 38.16], [2.88, 8.84, 38.16], [2.88, 8.84, 36.05], [1.44, 7.34, 36.05], [1.44, 10.34, 36.05], [5.75, 8.84, 33.94], [2.88, 8.84, 33.94], [2.88, 8.84, 31.83], [1.44, 7.34, 31.83], [1.44, 10.34, 31.83], [5.74, 8.84, 29.75], [2.88, 8.83, 29.71], [2.82, 8.85, 27.59], [1.38, 7.36, 27.67], [1.38, 10.31, 27.73], [5.62, 8.78, 25.76], [2.69, 8.93, 25.42], [2.88, 2.83, 44.37], [1.44, 1.32, 44.4], [1.44, 4.33, 44.4], [5.75, 2.83, 42.44], [2.88, 2.82, 42.38], [2.87, 2.83, 40.25], [1.44, 1.32, 40.26], [1.44, 4.33, 40.25], [5.75, 2.83, 38.16], [2.88, 2.83, 38.16], [2.88, 2.83, 36.05], [1.44, 1.32, 36.05], [1.44, 4.33, 36.05], [5.75, 2.83, 33.94], [2.88, 2.83, 33.94], [2.88, 2.83, 31.83], [1.44, 1.32, 31.83], [1.44, 4.33, 31.83], [0.01, 2.82, 29.75], [2.87, 2.82, 29.71], [2.94, 2.84, 27.59], [1.51, 1.29, 27.6], [1.47, 4.34, 27.62], [0.13, 2.77, 25.76], [3.07, 2.91, 25.42], [5.75, 11.85, 44.37], [4.32, 10.34, 44.4], [4.31, 1.32, 44.4], [2.88, 11.85, 42.44], [5.75, 11.85, 42.38], [5.75, 11.85, 40.25], [4.32, 10.34, 40.26], [4.31, 1.32, 40.25], [2.88, 11.85, 38.16], [5.75, 11.85, 38.16], [5.75, 11.85, 36.05], [4.31, 10.34, 36.05], [4.31, 1.32, 36.05], [2.88, 11.85, 33.94], [5.75, 11.85, 33.94], [5.75, 11.85, 31.83], [4.31, 10.34, 31.83], [4.31, 1.32, 31.83], [2.88, 11.85, 29.73], [5.75, 11.86, 29.73], [0.01, 11.83, 27.62], [4.28, 10.35, 27.62], [4.37, 1.35, 27.67], [2.93, 11.89, 25.59], [0.04, 11.81, 25.53], [5.75, 5.83, 44.37], [4.32, 4.33, 44.4], [4.31, 7.33, 44.4], [2.88, 5.84, 42.44], [5.75, 5.83, 42.38], [5.75, 5.83, 40.25], [4.32, 4.33, 40.26], [4.31, 7.34, 40.25], [2.88, 5.83, 38.16], [5.75, 5.83, 38.16], [5.75, 5.83, 36.05], [4.31, 4.33, 36.05], [4.31, 7.34, 36.05], [2.88, 5.83, 33.94], [5.75, 5.83, 33.94], [5.75, 5.83, 31.83], [4.31, 4.33, 31.83], [4.31, 7.34, 31.83], [2.87, 5.84, 29.73], [0.0, 5.85, 29.73], [5.74, 5.82, 27.62], [4.37, 4.29, 27.73], [4.25, 7.31, 27.6], [2.82, 5.88, 25.59], [5.72, 5.8, 25.53]], "largest_force_eV_per_A": 0.014}, "run_times": ["structure search with the learned potential PET-MAD and D3 (210 atoms): 638 s on 16 vCPUs (AMD EPYC).", "r²SCAN+rVV10 potentials and edges of a bulk crystal in our DFT code, 2 runs (5 to 10 atoms): 5 to 6 s each on 16 vCPUs (AMD EPYC).", "HSE06 band edges of a bulk crystal in our DFT code, 2 runs (5 to 10 atoms): 5 to 8 s each on 16 vCPUs (AMD EPYC).", "r²SCAN+rVV10 relaxation of a slab in our DFT code, 5 runs (100 to 210 atoms): 52 to 1,145 s each on 16 vCPUs (AMD EPYC).", "r²SCAN+rVV10 single point of a slab in our DFT code, 5 runs (100 to 210 atoms): 47 to 229 s each on 16 vCPUs (AMD EPYC)."]}